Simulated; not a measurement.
{"material": "P2₁/c Pb₂O₃(100) on Fd-3m CoAl₂O₄(110)", "family": "junctions of semiconductors and insulators", "design": {"substrate": "CoAl2O4", "film": "Pb2O3", "fit": 1}, "method": "One abrupt interface between two stoichiometric slabs in vacuum, at 0 K, with the film strained to the substrate. Indices are on the axes of each space group's standard setting. Each crystal was relaxed beforehand in r²SCAN+rVV10 in VASP. The learned potential PET-MAD ranked its faces and endings, and with D3 chose the arrangement, and but for magnetic metals and some other magnets set the film's thinning and inner displacements and each slab's far face, which DFT holds as they are. r²SCAN+rVV10 in our DFT code (PAW, 480 eV, dipole correction) relaxed up to 6 Å on each side of the interface, and the same atoms of each slab alone, for up to three pairs of endings. The values are those of the pair with the highest work of separation less the cost of its two cuts, which is the potential's less what the bare slabs gain in DFT. Band edges are those of the unstrained bulk crystals in HSE06, plus any spin–orbit shift from r²SCAN in VASP, lined up by the atoms' potentials in each slab's middle, and followed to the interface along any field there.", "check_against_measurements": {"summary": "The valence offsets were compared with published measurements on 103 pairs, whatever face was measured, and the conduction offsets on 40, many of them derived from measured gaps. They were 0.91 and 0.93 eV off (root mean square). Half of the valence offsets were within 0.38 eV, but 19 missed by over 1 eV, and the worst by 3.9 eV. Sorted afterwards, those with a face that is said to be made neutral by a partly filled plane, or with a warning of a field, did no better than predicting no change, and those with a gap of over 6 eV were about 1.2 eV off. The work and the dipole are unchecked. About a fifth of the library was added after this comparison: most of its magnets, ordered alloys and semimetals, every crystal of over 24 atoms, and those with Pr, Nd or a noble gas.", "properties": {"valence offset": {"bar": "missed, with a mean error in a change of 0.92 eV, against a bar of 0.35 and 1.76 for predicting no change", "least_change_taken_as_resolved": "0.95 eV"}, "conduction offset": {"bar": "missed, with a mean error in a change of 0.70 eV, against a bar of 0.35 and 1.42 for predicting no change", "least_change_taken_as_resolved": "0.95 eV"}}}, "known_limit": "Our DFT code often warns that a k-mesh, which is shifted off Γ, lacks the crystal's symmetry. For 107 bulk crystals with that warning, the HSE06 gaps were within 0.1 eV of VASP's. Its effect on the slabs is untested.", "warnings": ["HSE06 can miss a magnet's gap by over 1 eV. It makes those of iron(III)'s and chromium(III)'s oxides too wide, and those of manganese(II)'s compounds too narrow.", "Nothing tests how far the two crystals would react in time, or whether this interface could be grown. Other faces, endings or oxygen contents can give very different values."], "caution": "Some of these results are doubtful; see the notes after them.", "substrate": {"formula": "CoAl2O4", "space_group": "Fd-3m", "lattice_lengths_A": [8.068, 8.068, 8.068], "face": "(110)", "cells_in_the_ending": 1, "outer_planes_before_relaxing": "AlO, O at 0.3 Å, Co₂Al₂O₄ at 1.6 Å, Al₂O₂ at 2.9 Å (the cut goes through a plane of Al₂O₂, and leaves it partly filled, with AlO)", "on_the_relaxed_bare_face": "each element's outermost atom lies at a depth of 0.0 Å for O, 0.5 Å for Al and 1.4 Å for Co", "space_group_note": "The group is that without the spins. The cell was relaxed in a magnetic order of lower symmetry.", "hse06_gap_eV": 5.09, "r2scan_rvv10_gap_without_spin_orbit_coupling_eV": 2.26, "spin_orbit_coupling_included": false, "bare_ionisation_energy_eV": 7.23, "bare_electron_affinity_eV": 2.14}, "film": {"formula": "Pb2O3", "space_group": "P2_1/c", "lattice_lengths_A": [7.562, 5.659, 7.824], "face": "(100)", "cells_in_the_ending": 1, "outer_planes_before_relaxing": "Pb₂O₂, O₂ at 1.4 Å, Pb₂O₂ at 2.2 Å", "on_the_relaxed_bare_face": "each element's outermost atom lies at a depth of 0.0 Å for Pb and 0.1 Å for O", "note": "The lattice lengths are the unstrained crystal's, and the bare levels the strained film's.", "hse06_gap_eV": 1.99, "r2scan_rvv10_gap_without_spin_orbit_coupling_eV": 1.41, "spin_orbit_coupling_included": true, "bare_ionisation_energy_eV": 6.09, "bare_electron_affinity_eV": 4.11}, "fit": "1 cell of Pb₂O₃(100) on 1 of CoAl₂O₄(110), with [010] along [1-10], in 46.0 Å² and 178 atoms; the film is strained by +3.1% and +0.8% in the plane and −1.5% along its normal", "values": {"valence_offset_eV": 0.11, "conduction_offset_eV": -3.0, "work_of_separation_J_per_m2": 1.29, "shortest_distance_across_A": 1.79, "interface_dipole_eV": -1.03, "alignment": "between types I and II, as the two valence edges are nearly level"}, "standard_errors": {"valence_offset_eV": 0.06, "conduction_offset_eV": 0.06, "interface_dipole_eV": 0.06}, "definitions": {"valence_offset_eV": "The film's valence edge less the substrate's.", "conduction_offset_eV": "The film's conduction edge less the substrate's.", "work_of_separation_J_per_m2": "The energy to part the interface into two relaxed slabs, with the film still strained.", "shortest_distance_across_A": "The shortest distance between an atom of the substrate and one of the film.", "interface_dipole_eV": "How far joining raises the film's levels against the substrate's, from where a common vacuum level puts them.", "standard_errors": "Rough allowances for tied endings, a field in a slab, charge in r²SCAN's bands or a semimetal's gap on the k-mesh. They aren't statistical, and leave out the method's own error."}, "search": ["the learned potential PET-MAD, with D3's dispersion, relaxed 32 placings, and has a work of separation of 1.22 J/m² for this one", "CoAl₂O₄ ends, before relaxing and in one cell of its face, in AlO, O at 0.3 Å, Co₂Al₂O₄ at 1.6 Å, Al₂O₂ at 2.9 Å (the cut goes through a plane of Al₂O₂, and leaves it partly filled, with AlO)", "Pb₂O₃ ends, before relaxing and in one cell of its face, in Pb₂O₂, O₂ at 1.4 Å, Pb₂O₂ at 2.2 Å", "the potential has no spin, and was given Zn in place of Co"], "other_endings": [], "bonding": "shortest distance across 1.79 Å (O–Al, the film's atom first); contacts within 1.17 times their covalent radii and 0.7 Å of both atoms' shortest: O–Al 2.2 per nm² at 1.79 Å, Pb–O 2.2 per nm² at 2.35 Å", "magnetism": ["bulk CoAl₂O₄ is antiferromagnetic, with 2.6 µB on Co, which came lowest from 2 collinear starts in VASP's r²SCAN before it was relaxed, by 16 meV for each magnetic atom; longer and non-collinear orders weren't tried, and the real crystal's may differ", "in our DFT code's spheres, which differ from VASP's, its magnetic atoms nearest the interface have 2.4 µB on Co, against 2.4 µB on Co at the bare face; inside the slab they have 2.4 µB on Co", "CoAl₂O₄'s cells are counted as magnetic ones, and its slab's moments needn't cancel", "with spins started as in the bulk, the joined cell has 0.1 µB, and its parts 0.0"], "moments_of_the_structures_atoms_bohr_magnetons": [0.06, 0.0, -0.01, 2.43, -2.33, 0.0, 0.0, -0.06, 0.06, 0.06, -0.06, -0.05, 0.04, 0.0, -0.0, 0.04, -0.06, 2.42, -2.4, -0.0, -0.0, -0.06, 0.06, 0.06, -0.06, -0.06, 0.05, 0.0, -0.0, 0.06, -0.06, 2.42, -2.42, 0.0, 0.0, -0.06, 0.06, 0.06, -0.06, -0.06, 0.06, -0.0, -0.0, 0.06, -0.06, 2.42, -2.42, 0.0, 0.0, -0.06, 0.06, 0.06, -0.06, -0.06, 0.06, -0.0, -0.0, 0.06, -0.06, 2.42, -2.42, -0.0, -0.0, -0.06, 0.06, 0.06, -0.06, -0.06, 0.06, -0.0, 0.0, 0.06, -0.06, 2.44, -2.4, -0.0, -0.0, -0.06, 0.06, 0.06, -0.06, -0.07, 0.06, -0.0, 0.0, 0.05, -0.05, 2.44, -2.4, 0.0, 0.0, -0.07, 0.07, 0.06, -0.05, -0.01, 0.0, -0.01, 0.0, 0.0, 0.0, -0.0, 0.0, -0.0, 0.0, 0.0, 0.0, -0.0, -0.0, 0.0, 0.0, -0.0, 0.0, -0.0, -0.0, -0.0, -0.0, -0.0, -0.0, 0.0, -0.0, -0.0, 0.0, -0.0, 0.0, 0.0, -0.0, -0.0, -0.0, -0.0, 0.0, 0.0, -0.0, -0.0, -0.0, -0.0, -0.0, -0.0, -0.0, -0.0, -0.0, -0.0, -0.0, -0.0, -0.0, -0.0, -0.0, -0.0, 0.0, 0.0, -0.0, -0.0, -0.0, -0.0, -0.0, -0.0, 0.0, 0.0, 0.0, -0.0, 0.0, 0.0, -0.0, 0.0, -0.0, 0.0, -0.0, 0.0, 0.0, 0.0, 0.0, -0.0, -0.0, -0.0, -0.0, 0.0, -0.0, -0.0], "structure": {"cell_A": [[5.705, 0.0, 0.0], [0.0, 8.068, 0.0], [0.0, 0.0, 60.48]], "symbols": "O Al O Co Co Al Al O O O O O O Al Al O O Co Co Al Al O O O O O O Al Al O O Co Co Al Al O O O O O O Al Al O O Co Co Al Al O O O O O O Al Al O O Co Co Al Al O O O O O O Al Al O O Co Co Al Al O O O O O O Al Al O O Co Co Al Al O O O O O Al O Pb Pb O O O O Pb Pb O O O O Pb Pb O O O O Pb Pb Pb Pb O O O O Pb Pb O O O O Pb Pb O O O O Pb Pb Pb Pb O O O O Pb Pb O O O O Pb Pb O O O O Pb Pb Pb Pb O O O O Pb Pb O O O O Pb Pb O O O O Pb Pb", "substrate_atoms": 98, "positions_from_the_learned_potential_A": [[2.86, 3.46, 6.57], [2.85, 5.05, 7.1], [2.85, 6.87, 7.05], [2.85, 2.07, 7.87], [5.7, 4.15, 8.46], [1.57, 7.18, 8.39], [4.14, 7.18, 8.39], [4.18, 5.24, 8.33], [4.33, 0.87, 8.32], [1.37, 0.87, 8.32], [1.53, 5.24, 8.32], [2.85, 6.91, 9.67], [0.0, 7.14, 9.38], [0.0, 1.06, 9.52], [2.85, 5.02, 9.79], [2.85, 3.17, 9.82], [5.7, 2.91, 9.83], [0.0, 6.1, 11.09], [2.85, 0.09, 11.17], [4.26, 2.99, 11.1], [1.44, 2.99, 11.1], [1.24, 1.12, 11.11], [1.56, 4.93, 11.13], [4.14, 4.93, 11.13], [4.46, 1.12, 11.1], [0.0, 2.91, 12.37], [2.85, 3.14, 12.37], [2.85, 5.04, 12.53], [0.0, 1.01, 12.53], [0.0, 7.18, 12.69], [2.85, 6.94, 12.69], [2.85, 2.02, 13.96], [0.0, 4.03, 13.96], [1.43, 7.06, 13.96], [4.28, 7.06, 13.96], [4.12, 5.16, 13.96], [4.44, 0.89, 13.96], [1.26, 0.89, 13.96], [1.59, 5.16, 13.96], [2.85, 6.94, 15.22], [0.0, 7.18, 15.22], [0.0, 1.01, 15.38], [2.85, 5.04, 15.38], [2.85, 3.14, 15.55], [0.0, 2.91, 15.55], [0.0, 6.05, 16.81], [2.85, 8.07, 16.81], [4.28, 3.03, 16.81], [1.43, 3.03, 16.81], [1.26, 1.12, 16.81], [1.59, 4.93, 16.81], [4.12, 4.93, 16.81], [4.44, 1.12, 16.81], [0.0, 2.91, 18.07], [2.85, 3.14, 18.07], [2.85, 5.04, 18.24], [0.0, 1.01, 18.24], [0.0, 7.18, 18.4], [2.85, 6.94, 18.4], [2.85, 2.02, 19.66], [0.0, 4.03, 19.66], [1.43, 7.06, 19.66], [4.28, 7.06, 19.66], [4.12, 5.16, 19.66], [4.44, 0.89, 19.66], [1.26, 0.89, 19.66], [1.59, 5.16, 19.66], [2.85, 6.94, 20.92], [0.0, 7.18, 20.92], [0.0, 1.01, 21.09], [2.85, 5.04, 21.09], [2.85, 3.14, 21.25], [0.0, 2.91, 21.25], [5.7, 6.08, 22.55], [2.85, 0.1, 22.42], [4.28, 3.01, 22.52], [1.43, 3.02, 22.53], [1.25, 1.14, 22.51], [1.57, 4.93, 22.49], [4.13, 4.93, 22.47], [4.47, 1.12, 22.52], [0.01, 2.94, 23.8], [2.87, 3.15, 23.78], [2.84, 5.03, 23.87], [0.06, 1.07, 24.06], [0.07, 7.17, 24.22], [2.81, 6.94, 23.91], [2.94, 2.05, 25.54], [5.55, 4.06, 25.35], [1.6, 7.19, 25.24], [4.15, 7.18, 25.16], [4.17, 5.36, 25.16], [4.44, 0.85, 25.31], [1.41, 0.91, 25.31], [1.56, 5.07, 25.39], [2.88, 6.91, 26.5], [2.97, 5.04, 26.62], [3.93, 3.44, 26.59], [2.88, 3.17, 53.91], [2.89, 7.2, 53.91], [0.9, 4.04, 53.83], [4.88, 0.01, 53.83], [3.74, 5.24, 52.76], [2.04, 1.21, 52.76], [0.03, 0.45, 52.04], [0.05, 4.48, 52.03], [1.16, 6.5, 51.88], [4.62, 2.47, 51.88], [1.87, 3.76, 50.88], [3.91, 7.79, 50.88], [2.87, 1.71, 50.78], [2.91, 5.75, 50.78], [4.86, 4.98, 50.12], [0.91, 0.95, 50.12], [2.19, 6.1, 48.83], [3.59, 2.06, 48.83], [5.7, 6.73, 48.68], [0.08, 2.7, 48.68], [2.93, 0.44, 47.2], [2.84, 4.48, 47.19], [0.74, 1.08, 47.04], [5.04, 5.12, 47.04], [3.82, 2.21, 45.85], [1.96, 6.25, 45.85], [0.06, 5.41, 45.08], [0.01, 1.37, 45.08], [1.05, 3.39, 44.94], [4.73, 7.43, 44.94], [1.87, 0.73, 44.08], [3.9, 4.76, 44.08], [2.87, 6.78, 43.94], [2.91, 2.75, 43.94], [4.81, 1.91, 43.18], [0.97, 5.94, 43.17], [2.19, 3.04, 41.98], [3.59, 7.08, 41.98], [5.7, 3.68, 41.83], [0.08, 7.72, 41.83], [2.93, 5.45, 40.34], [2.84, 1.42, 40.34], [0.74, 6.1, 40.19], [5.04, 2.07, 40.19], [3.82, 7.22, 38.99], [1.96, 3.19, 38.99], [0.06, 2.36, 38.23], [0.01, 6.39, 38.23], [1.05, 0.34, 38.08], [4.73, 4.37, 38.09], [1.87, 5.75, 37.23], [3.9, 1.71, 37.22], [2.87, 3.73, 37.08], [2.91, 7.76, 37.08], [4.81, 6.93, 36.32], [0.97, 2.89, 36.32], [2.19, 8.06, 35.12], [3.59, 4.03, 35.12], [5.7, 0.63, 34.97], [0.08, 4.66, 34.97], [2.93, 2.4, 33.49], [2.84, 6.44, 33.48], [0.74, 3.04, 33.33], [5.04, 7.08, 33.33], [3.86, 4.19, 32.13], [1.98, 0.08, 32.06], [0.01, 7.44, 31.4], [0.01, 3.28, 31.36], [0.95, 5.35, 30.86], [4.66, 1.3, 31.28], [1.9, 2.66, 30.52], [3.95, 6.63, 30.29], [2.81, 0.61, 30.12], [2.93, 4.6, 30.2], [4.82, 3.78, 29.44], [0.86, 7.85, 29.47], [2.18, 4.89, 28.23], [3.45, 1.07, 28.27], [0.13, 5.89, 28.51], [5.32, 2.01, 27.85]], "relaxed_positions_A": [[2.86, 3.46, 6.57], [2.85, 5.05, 7.1], [2.85, 6.87, 7.05], [2.85, 2.07, 7.87], [5.7, 4.15, 8.46], [1.57, 7.18, 8.39], [4.14, 7.18, 8.39], [4.18, 5.24, 8.33], [4.33, 0.87, 8.32], [1.37, 0.87, 8.32], [1.53, 5.24, 8.32], [2.85, 6.91, 9.67], [0.0, 7.14, 9.38], [0.0, 1.06, 9.52], [2.85, 5.02, 9.79], [2.85, 3.17, 9.82], [5.7, 2.91, 9.83], [0.0, 6.1, 11.09], [2.85, 0.09, 11.17], [4.26, 2.99, 11.1], [1.44, 2.99, 11.1], [1.24, 1.12, 11.11], [1.56, 4.93, 11.13], [4.14, 4.93, 11.13], [4.46, 1.12, 11.1], [0.0, 2.91, 12.37], [2.85, 3.14, 12.37], [2.85, 5.04, 12.53], [0.0, 1.01, 12.53], [0.0, 7.18, 12.69], [2.85, 6.94, 12.69], [2.85, 2.02, 13.96], [0.0, 4.03, 13.96], [1.43, 7.06, 13.96], [4.28, 7.06, 13.96], [4.12, 5.16, 13.96], [4.44, 0.89, 13.96], [1.26, 0.89, 13.96], [1.59, 5.16, 13.96], [2.85, 6.94, 15.22], [0.0, 7.18, 15.22], [0.0, 1.01, 15.38], [2.85, 5.04, 15.38], [2.85, 3.14, 15.55], [0.0, 2.91, 15.55], [0.0, 6.05, 16.81], [2.85, 8.07, 16.81], [4.28, 3.03, 16.81], [1.43, 3.03, 16.81], [1.26, 1.12, 16.81], [1.59, 4.93, 16.81], [4.12, 4.93, 16.81], [4.44, 1.12, 16.81], [0.0, 2.91, 18.07], [2.85, 3.14, 18.07], [2.85, 5.04, 18.24], [0.0, 1.01, 18.24], [0.0, 7.18, 18.4], [2.85, 6.94, 18.4], [2.85, 2.02, 19.66], [0.0, 4.03, 19.66], [1.43, 7.06, 19.66], [4.28, 7.06, 19.66], [4.12, 5.16, 19.66], [4.44, 0.89, 19.66], [1.26, 0.89, 19.66], [1.59, 5.16, 19.66], [2.85, 6.94, 20.92], [0.0, 7.18, 20.92], [0.0, 1.01, 21.09], [2.85, 5.04, 21.09], [2.85, 3.14, 21.25], [0.0, 2.91, 21.25], [5.7, 6.08, 22.56], [2.86, 0.1, 22.42], [4.28, 3.02, 22.52], [1.43, 3.02, 22.53], [1.25, 1.14, 22.52], [1.57, 4.92, 22.49], [4.13, 4.93, 22.48], [4.47, 1.13, 22.53], [0.01, 2.94, 23.81], [2.87, 3.15, 23.79], [2.84, 5.03, 23.87], [0.05, 1.08, 24.07], [0.05, 7.18, 24.24], [2.8, 6.93, 23.92], [2.93, 2.08, 25.55], [5.54, 4.05, 25.4], [1.59, 7.19, 25.25], [4.14, 7.19, 25.18], [4.17, 5.35, 25.17], [4.43, 0.87, 25.33], [1.41, 0.91, 25.31], [1.56, 5.06, 25.38], [2.87, 6.9, 26.51], [2.96, 5.03, 26.63], [3.95, 3.44, 26.59], [2.89, 3.16, 53.88], [2.9, 7.2, 53.88], [0.9, 4.04, 53.8], [4.88, 0.0, 53.8], [3.74, 5.24, 52.73], [2.04, 1.2, 52.73], [0.03, 0.44, 52.01], [0.05, 4.48, 52.01], [1.17, 6.5, 51.85], [4.62, 2.46, 51.85], [1.87, 3.75, 50.85], [3.91, 7.79, 50.85], [2.87, 1.71, 50.75], [2.91, 5.74, 50.75], [4.87, 4.98, 50.09], [0.91, 0.95, 50.09], [2.19, 6.09, 48.8], [3.59, 2.06, 48.8], [5.7, 6.73, 48.65], [0.08, 2.7, 48.65], [2.93, 0.43, 47.17], [2.85, 4.47, 47.16], [0.74, 1.08, 47.01], [5.04, 5.11, 47.01], [3.82, 2.21, 45.82], [1.96, 6.24, 45.82], [0.06, 5.4, 45.05], [0.02, 1.37, 45.05], [1.05, 3.39, 44.91], [4.73, 7.42, 44.91], [1.87, 0.73, 44.05], [3.91, 4.76, 44.05], [2.87, 6.78, 43.91], [2.91, 2.75, 43.91], [4.81, 1.91, 43.15], [0.97, 5.94, 43.15], [2.19, 3.04, 41.95], [3.59, 7.08, 41.95], [5.7, 3.68, 41.8], [0.08, 7.71, 41.8], [2.93, 5.45, 40.31], [2.85, 1.42, 40.31], [0.74, 6.09, 40.16], [5.04, 2.06, 40.16], [3.82, 7.22, 38.96], [1.96, 3.19, 38.96], [0.06, 2.35, 38.2], [0.02, 6.39, 38.2], [1.05, 0.34, 38.05], [4.73, 4.37, 38.06], [1.87, 5.75, 37.2], [3.91, 1.71, 37.19], [2.87, 3.73, 37.06], [2.91, 7.76, 37.06], [4.81, 6.93, 36.29], [0.97, 2.89, 36.29], [2.19, 8.06, 35.09], [3.59, 4.02, 35.09], [5.7, 0.63, 34.94], [0.08, 4.66, 34.95], [2.93, 2.4, 33.46], [2.85, 6.44, 33.45], [0.74, 3.04, 33.31], [5.04, 7.08, 33.31], [3.86, 4.19, 32.12], [1.99, 0.08, 32.05], [0.02, 7.45, 31.38], [0.01, 3.27, 31.34], [0.95, 5.36, 30.84], [4.67, 1.3, 31.28], [1.92, 2.67, 30.51], [3.94, 6.64, 30.28], [2.82, 0.61, 30.1], [2.94, 4.6, 30.2], [4.83, 3.78, 29.43], [0.86, 7.85, 29.45], [2.18, 4.88, 28.24], [3.45, 1.11, 28.26], [0.14, 5.87, 28.51], [5.34, 2.01, 27.83]], "largest_force_eV_per_A": 0.038}, "notes_on_the_results": {"warnings": ["The slab of CoAl₂O₄ carries a field, by which its levels are put 0.39 eV higher at the interface than in its middle. The values are less sure for that.", "Alone, the slab of CoAl₂O₄ has states deep in its gap, as a face that isn't fully reconstructed does. Its bare levels, the dipole and the work may therefore be far from a real surface's, and so may the line-up where the crystals hardly bond."]}, "run_times": ["structure search with the learned potential PET-MAD and D3 (178 atoms): 590 s on 16 vCPUs (AMD EPYC).", "r²SCAN+rVV10 potentials and edges of a bulk crystal in our DFT code, 2 runs (14 to 20 atoms): 10 to 25 s each on 16 vCPUs (AMD EPYC, Intel Xeon).", "HSE06 band edges of a bulk crystal in our DFT code (14 atoms): 35 s on 16 vCPUs (AMD EPYC).", "HSE06 band edges of a bulk crystal in our DFT code (20 atoms): 13 s on 60 vCPUs (AMD EPYC).", "r²SCAN+rVV10 relaxation of a slab in our DFT code, 3 runs (80 to 178 atoms): 75 to 1,607 s each on 16 vCPUs (AMD EPYC).", "r²SCAN+rVV10 single point of a slab in our DFT code (178 atoms): 450 s on 60 vCPUs (AMD EPYC).", "r²SCAN+rVV10 single point of a slab in our DFT code, 2 runs (80 to 98 atoms): 114 to 140 s each on 16 vCPUs (AMD EPYC, Intel Xeon)."]}